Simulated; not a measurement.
{"material": "F-43m ZnSe(110) on P2₁2₁2₁ Ag₂GeO₃(001)", "family": "junctions of semiconductors and insulators", "design": {"substrate": "Ag2GeO3", "film": "ZnSe", "fit": 1}, "method": "One abrupt interface between two stoichiometric slabs in vacuum, at 0 K, with the film strained to the substrate. Indices are on the axes of each space group's standard setting. Each crystal was relaxed beforehand in r²SCAN+rVV10 in VASP. The learned potential PET-MAD ranked its faces and endings, and with D3 chose the arrangement, and but for magnetic metals and some other magnets set the film's thinning and inner displacements and each slab's far face, which DFT holds as they are. r²SCAN+rVV10 in our DFT code (PAW, 480 eV, dipole correction) relaxed up to 6 Å on each side of the interface, and the same atoms of each slab alone, for up to three pairs of endings. The values are those of the pair with the highest work of separation less the cost of its two cuts, which is the potential's less what the bare slabs gain in DFT. Band edges are those of the unstrained bulk crystals in HSE06, plus any spin–orbit shift from r²SCAN in VASP, lined up by the atoms' potentials in each slab's middle, and followed to the interface along any field there.", "check_against_measurements": {"summary": "The valence offsets were compared with published measurements on 103 pairs, whatever face was measured, and the conduction offsets on 40, many of them derived from measured gaps. They were 0.91 and 0.93 eV off (root mean square). Half of the valence offsets were within 0.38 eV, but 19 missed by over 1 eV, and the worst by 3.9 eV. Sorted afterwards, those with a face that is said to be made neutral by a partly filled plane, or with a warning of a field, did no better than predicting no change, and those with a gap of over 6 eV were about 1.2 eV off. The work and the dipole are unchecked. About a fifth of the library was added after this comparison: most of its magnets, ordered alloys and semimetals, every crystal of over 24 atoms, and those with Pr, Nd or a noble gas.", "properties": {"valence offset": {"bar": "missed, with a mean error in a change of 0.92 eV, against a bar of 0.35 and 1.76 for predicting no change", "least_change_taken_as_resolved": "0.95 eV"}, "conduction offset": {"bar": "missed, with a mean error in a change of 0.70 eV, against a bar of 0.35 and 1.42 for predicting no change", "least_change_taken_as_resolved": "0.95 eV"}}}, "known_limit": "Our DFT code often warns that a k-mesh, which is shifted off Γ, lacks the crystal's symmetry. For 107 bulk crystals with that warning, the HSE06 gaps were within 0.1 eV of VASP's. Its effect on the slabs is untested.", "warnings": ["Nothing tests how far the two crystals would react in time, or whether this interface could be grown. Other faces, endings or oxygen contents can give very different values."], "caution": "Some of these results are doubtful; see the notes after them.", "substrate": {"formula": "Ag2GeO3", "space_group": "P2_12_12_1", "lattice_lengths_A": [4.652, 6.931, 10.489], "face": "(001)", "cells_in_the_ending": 1, "outer_planes_before_relaxing": "AgO, Ag at 1.1 Å, GeO₂ at 1.8 Å, GeO₂ at 2.9 Å", "on_the_relaxed_bare_face": "each element's outermost atom lies at a depth of 0.0 Å for Ag, 0.1 Å for O and 1.5 Å for Ge", "hse06_gap_eV": 1.24, "r2scan_rvv10_gap_without_spin_orbit_coupling_eV": 0.4, "spin_orbit_coupling_included": true, "bare_ionisation_energy_eV": 6.4, "bare_electron_affinity_eV": 5.16}, "film": {"formula": "ZnSe", "space_group": "F-43m", "lattice_lengths_A": [5.645, 5.645, 5.645], "face": "(110)", "cells_in_the_ending": 1, "outer_planes_before_relaxing": "ZnSe, ZnSe at 2.0 Å", "on_the_relaxed_bare_face": "each element's outermost atom lies at a depth of 0.0 Å for Se and 0.7 Å for Zn", "note": "The lattice lengths are the unstrained crystal's, and the bare levels the strained film's.", "hse06_gap_eV": 2.34, "r2scan_rvv10_gap_without_spin_orbit_coupling_eV": 1.87, "spin_orbit_coupling_included": true, "bare_ionisation_energy_eV": 6.15, "bare_electron_affinity_eV": 3.81}, "fit": "3 cells of ZnSe(110) on 2 of Ag₂GeO₃(001), with [1-1-2] along [010], in 64.5 Å² and 180 atoms; the film is strained by +0.2% and −4.8% in the plane and +1.7% along its normal", "values": {"valence_offset_eV": -0.11, "conduction_offset_eV": 0.99, "work_of_separation_J_per_m2": 1.16, "shortest_distance_across_A": 1.9, "interface_dipole_eV": -0.36, "alignment": "between types I and II, as the two valence edges are nearly level"}, "standard_errors": {}, "definitions": {"valence_offset_eV": "The film's valence edge less the substrate's.", "conduction_offset_eV": "The film's conduction edge less the substrate's.", "work_of_separation_J_per_m2": "The energy to part the interface into two relaxed slabs, with the film still strained.", "shortest_distance_across_A": "The shortest distance between an atom of the substrate and one of the film.", "interface_dipole_eV": "How far joining raises the film's levels against the substrate's, from where a common vacuum level puts them."}, "search": ["the learned potential PET-MAD, with D3's dispersion, relaxed 32 placings, and has a work of separation of 1.17 J/m² for this one", "Ag₂GeO₃ ends, before relaxing and in one cell of its face, in AgO, Ag at 1.1 Å, GeO₂ at 1.8 Å, GeO₂ at 2.9 Å", "ZnSe ends, before relaxing and in one cell of its face, in ZnSe, ZnSe at 2.0 Å"], "other_endings": [], "bonding": "shortest distance across 1.90 Å (Zn–O, the film's atom first); contacts within 1.17 times their covalent radii and 0.7 Å of both atoms' shortest: Zn–O 3.1 per nm² at 1.90–1.93 Å, Se–Ag 6.2 per nm² at 2.54–2.69 Å, Zn–Ag 1.6 per nm² at 2.72 Å", "structure": {"cell_A": [[0.0, 6.931, 0.0], [-9.303, 0.0, 0.0], [0.0, 0.0, 60.48]], "symbols": "Ag O Ag Ge O O O O Ge Ag O Ag Ag O Ag Ge O O O O Ge Ag O Ag Ag O Ag Ge O O O O Ge Ag O Ag Ag O Ag Ge O O O O Ge Ag O Ag Ag O Ag Ge O O O O Ge Ag O Ag Ag O Ag Ge O O O O Ge Ag O Ag Ag O Ag Ge O O O O Ge Ag O Ag Ag O Ag Ge O O O O Ge Ag O Ag Ag O Ag Ge O O O O Ge Ag O Ag Ag O Ag Ge O O O O Ge Ag O Ag Zn Se Zn Se Zn Se Zn Se Zn Se Zn Se Zn Se Zn Se Zn Se Zn Se Zn Se Zn Se Zn Se Zn Se Zn Se Zn Se Zn Se Zn Se Zn Se Zn Se Zn Se Zn Se Zn Se Zn Se Zn Se Zn Se Zn Se Zn Se Zn Se Zn Se", "substrate_atoms": 120, "positions_from_the_learned_potential_A": [[-2.36, 1.2, 8.19], [-3.54, 6.43, 7.55], [-4.7, 2.59, 8.95], [-4.34, 6.1, 9.01], [-0.84, 4.72, 9.05], [-0.5, 0.56, 9.66], [-2.65, 2.81, 9.95], [-3.24, 5.65, 10.39], [-2.03, 4.37, 10.35], [-1.87, 0.8, 11.24], [-1.33, 4.38, 11.97], [-4.53, 2.71, 12.18], [-0.02, 6.12, 12.62], [-3.25, 0.98, 12.83], [-2.75, 4.35, 13.73], [-2.43, 0.9, 14.38], [-1.29, 2.28, 14.41], [-1.64, 6.32, 14.64], [-3.96, 4.08, 15.46], [-3.61, 1.19, 15.69], [-0.11, 2.56, 15.72], [-0.42, 6.05, 16.37], [-0.93, 2.49, 17.27], [-2.41, 4.2, 17.42], [-2.24, 0.74, 17.93], [-3.72, 5.96, 18.08], [-4.23, 2.58, 18.98], [-4.55, 6.03, 19.62], [-1.04, 4.65, 19.66], [-0.69, 0.61, 19.88], [-3.01, 2.85, 20.71], [-3.37, 5.74, 20.93], [-2.22, 4.37, 20.97], [-1.9, 0.88, 21.61], [-1.4, 4.44, 22.51], [-4.56, 2.73, 22.66], [-0.09, 6.19, 23.17], [-3.25, 0.98, 23.32], [-2.75, 4.35, 24.22], [-2.43, 0.9, 24.87], [-1.29, 2.28, 24.9], [-1.64, 6.32, 25.13], [-3.96, 4.08, 25.95], [-3.61, 1.19, 26.18], [-0.11, 2.56, 26.21], [-0.42, 6.05, 26.86], [-1.09, 2.48, 27.65], [-2.45, 4.32, 27.95], [-2.26, 0.67, 28.44], [-3.86, 6.01, 28.75], [-4.13, 2.62, 29.53], [-4.36, 6.09, 30.44], [-0.93, 4.63, 30.06], [-0.49, 0.54, 30.28], [-2.74, 2.96, 31.22], [-2.97, 5.91, 31.53], [-1.94, 4.46, 31.55], [-1.7, 1.03, 32.09], [-0.92, 4.6, 32.94], [-4.53, 2.02, 32.55], [-7.01, 1.2, 8.19], [-8.19, 6.43, 7.55], [-0.05, 2.59, 8.95], [-8.99, 6.1, 9.01], [-5.49, 4.72, 9.05], [-5.15, 0.56, 9.66], [-7.3, 2.81, 9.95], [-7.89, 5.65, 10.39], [-6.68, 4.37, 10.35], [-6.52, 0.8, 11.24], [-5.98, 4.38, 11.97], [-9.18, 2.71, 12.18], [-4.67, 6.12, 12.62], [-7.9, 0.98, 12.83], [-7.4, 4.35, 13.73], [-7.08, 0.9, 14.38], [-5.94, 2.28, 14.41], [-6.29, 6.32, 14.64], [-8.62, 4.08, 15.46], [-8.26, 1.19, 15.69], [-4.76, 2.56, 15.72], [-5.07, 6.05, 16.37], [-5.58, 2.49, 17.27], [-7.06, 4.2, 17.42], [-6.89, 0.74, 17.93], [-8.38, 5.96, 18.08], [-8.88, 2.58, 18.98], [-9.2, 6.03, 19.62], [-5.69, 4.65, 19.66], [-5.34, 0.61, 19.88], [-7.67, 2.85, 20.71], [-8.02, 5.74, 20.93], [-6.87, 4.37, 20.97], [-6.56, 0.88, 21.61], [-6.05, 4.44, 22.51], [-9.22, 2.73, 22.66], [-4.74, 6.19, 23.17], [-7.9, 0.98, 23.32], [-7.4, 4.35, 24.22], [-7.08, 0.9, 24.87], [-5.94, 2.28, 24.9], [-6.29, 6.32, 25.13], [-8.62, 4.08, 25.95], [-8.26, 1.19, 26.18], [-4.76, 2.56, 26.21], [-5.07, 6.05, 26.86], [-5.5, 2.49, 27.79], [-6.96, 4.17, 27.91], [-6.78, 0.74, 28.45], [-8.23, 5.92, 28.44], [-8.93, 2.54, 29.21], [-9.06, 5.95, 29.99], [-5.25, 4.59, 30.78], [-5.12, 0.65, 30.84], [-7.22, 2.63, 30.38], [-7.83, 5.53, 31.2], [-6.85, 4.05, 31.29], [-7.15, 0.83, 32.08], [-6.88, 3.38, 32.9], [-8.95, 2.64, 33.27], [-0.18, 2.94, 52.26], [-1.03, 5.03, 52.93], [-0.4, 6.02, 50.81], [-1.1, 1.43, 50.68], [-0.39, 2.6, 48.66], [-7.29, 2.61, 48.71], [-0.39, 6.05, 46.66], [-1.1, 1.44, 46.66], [-0.39, 2.58, 44.63], [-7.3, 2.59, 44.63], [-0.39, 6.05, 42.6], [-1.1, 1.44, 42.6], [-0.39, 2.58, 40.57], [-7.3, 2.59, 40.57], [-0.38, 6.01, 38.54], [-1.09, 1.4, 38.55], [-0.33, 2.54, 36.54], [-7.24, 2.74, 36.45], [-0.35, 5.77, 34.34], [-1.18, 1.15, 34.62], [-3.28, 5.25, 52.26], [-4.14, 0.41, 52.93], [-3.5, 1.4, 50.81], [-4.2, 3.74, 50.68], [-3.49, 4.91, 48.66], [-1.09, 4.92, 48.71], [-3.49, 1.42, 46.66], [-4.2, 3.75, 46.66], [-3.49, 4.89, 44.63], [-1.1, 4.9, 44.63], [-3.49, 1.42, 42.6], [-4.2, 3.75, 42.6], [-3.49, 4.89, 40.57], [-1.1, 4.9, 40.57], [-3.49, 1.42, 38.57], [-4.2, 3.74, 38.55], [-3.42, 4.85, 36.54], [-1.04, 4.84, 36.51], [-3.43, 1.74, 35.02], [-4.02, 3.92, 34.36], [-6.38, 0.63, 52.26], [-7.24, 2.72, 52.93], [-6.6, 3.71, 50.81], [-7.3, 6.05, 50.68], [-6.59, 0.28, 48.66], [-4.19, 0.3, 48.71], [-6.59, 3.73, 46.66], [-7.3, 6.06, 46.66], [-6.59, 0.27, 44.63], [-4.2, 0.28, 44.63], [-6.59, 3.73, 42.6], [-7.3, 6.06, 42.6], [-6.59, 0.27, 40.57], [-4.2, 0.28, 40.57], [-6.61, 3.77, 38.55], [-7.29, 6.11, 38.52], [-6.69, 0.38, 36.47], [-4.28, 0.22, 36.6], [-6.39, 4.17, 34.6], [-7.3, 6.38, 34.35]], "relaxed_positions_A": [[-2.36, 1.2, 8.19], [-3.54, 6.43, 7.55], [-4.7, 2.59, 8.95], [-4.34, 6.1, 9.01], [-0.84, 4.72, 9.05], [-0.5, 0.56, 9.66], [-2.65, 2.81, 9.95], [-3.24, 5.65, 10.39], [-2.03, 4.37, 10.35], [-1.87, 0.8, 11.24], [-1.33, 4.38, 11.97], [-4.53, 2.71, 12.18], [-0.02, 6.12, 12.62], [-3.25, 0.98, 12.83], [-2.75, 4.35, 13.73], [-2.43, 0.9, 14.38], [-1.29, 2.28, 14.41], [-1.64, 6.32, 14.64], [-3.96, 4.08, 15.46], [-3.61, 1.19, 15.69], [-0.11, 2.56, 15.72], [-0.42, 6.05, 16.37], [-0.93, 2.49, 17.27], [-2.41, 4.2, 17.42], [-2.24, 0.74, 17.93], [-3.72, 5.96, 18.08], [-4.23, 2.58, 18.98], [-4.55, 6.03, 19.62], [-1.04, 4.65, 19.66], [-0.69, 0.61, 19.88], [-3.01, 2.85, 20.71], [-3.37, 5.74, 20.93], [-2.22, 4.37, 20.97], [-1.9, 0.88, 21.61], [-1.4, 4.44, 22.51], [-4.56, 2.73, 22.66], [-0.09, 6.19, 23.17], [-3.25, 0.98, 23.32], [-2.75, 4.35, 24.22], [-2.43, 0.9, 24.87], [-1.29, 2.28, 24.9], [-1.64, 6.32, 25.13], [-3.96, 4.08, 25.95], [-3.61, 1.19, 26.18], [-0.11, 2.56, 26.21], [-0.42, 6.05, 26.86], [-1.09, 2.49, 27.66], [-2.46, 4.33, 27.93], [-2.26, 0.67, 28.43], [-3.84, 6.0, 28.74], [-4.12, 2.62, 29.52], [-4.37, 6.08, 30.42], [-0.93, 4.62, 30.04], [-0.49, 0.54, 30.28], [-2.73, 2.94, 31.22], [-2.97, 5.91, 31.52], [-1.94, 4.45, 31.53], [-1.68, 1.02, 32.09], [-0.92, 4.59, 32.92], [-4.53, 2.02, 32.52], [-7.01, 1.2, 8.19], [-8.19, 6.43, 7.55], [-0.05, 2.59, 8.95], [-8.99, 6.1, 9.01], [-5.49, 4.72, 9.05], [-5.15, 0.56, 9.66], [-7.3, 2.81, 9.95], [-7.89, 5.65, 10.39], [-6.68, 4.37, 10.35], [-6.52, 0.8, 11.24], [-5.98, 4.38, 11.97], [-9.18, 2.71, 12.18], [-4.67, 6.12, 12.62], [-7.9, 0.98, 12.83], [-7.4, 4.35, 13.73], [-7.08, 0.9, 14.38], [-5.94, 2.28, 14.41], [-6.29, 6.32, 14.64], [-8.62, 4.08, 15.46], [-8.26, 1.19, 15.69], [-4.76, 2.56, 15.72], [-5.07, 6.05, 16.37], [-5.58, 2.49, 17.27], [-7.06, 4.2, 17.42], [-6.89, 0.74, 17.93], [-8.38, 5.96, 18.08], [-8.88, 2.58, 18.98], [-9.2, 6.03, 19.62], [-5.69, 4.65, 19.66], [-5.34, 0.61, 19.88], [-7.67, 2.85, 20.71], [-8.02, 5.74, 20.93], [-6.87, 4.37, 20.97], [-6.56, 0.88, 21.61], [-6.05, 4.44, 22.51], [-9.22, 2.73, 22.66], [-4.74, 6.19, 23.17], [-7.9, 0.98, 23.32], [-7.4, 4.35, 24.22], [-7.08, 0.9, 24.87], [-5.94, 2.28, 24.9], [-6.29, 6.32, 25.13], [-8.62, 4.08, 25.95], [-8.26, 1.19, 26.18], [-4.76, 2.56, 26.21], [-5.07, 6.05, 26.86], [-5.51, 2.5, 27.79], [-6.98, 4.17, 27.88], [-6.77, 0.75, 28.47], [-8.22, 5.93, 28.44], [-8.93, 2.54, 29.22], [-9.06, 5.95, 29.97], [-5.25, 4.58, 30.77], [-5.12, 0.65, 30.81], [-7.21, 2.62, 30.4], [-7.83, 5.53, 31.2], [-6.85, 4.06, 31.29], [-7.15, 0.84, 32.07], [-6.89, 3.39, 32.91], [-8.96, 2.63, 33.27], [-0.18, 2.94, 52.27], [-1.03, 5.03, 52.94], [-0.4, 6.02, 50.82], [-1.1, 1.43, 50.69], [-0.39, 2.59, 48.66], [-7.29, 2.61, 48.72], [-0.39, 6.04, 46.67], [-1.1, 1.44, 46.67], [-0.39, 2.58, 44.64], [-7.3, 2.59, 44.64], [-0.39, 6.04, 42.61], [-1.1, 1.44, 42.61], [-0.39, 2.58, 40.58], [-7.3, 2.59, 40.58], [-0.38, 6.01, 38.53], [-1.08, 1.41, 38.55], [-0.33, 2.54, 36.54], [-7.24, 2.74, 36.45], [-0.36, 5.76, 34.31], [-1.2, 1.14, 34.63], [-3.28, 5.25, 52.27], [-4.14, 0.41, 52.94], [-3.5, 1.4, 50.82], [-4.2, 3.74, 50.69], [-3.49, 4.9, 48.66], [-1.09, 4.92, 48.72], [-3.49, 1.42, 46.67], [-4.2, 3.75, 46.67], [-3.49, 4.89, 44.64], [-1.1, 4.9, 44.64], [-3.49, 1.42, 42.61], [-4.2, 3.75, 42.61], [-3.49, 4.89, 40.58], [-1.1, 4.9, 40.58], [-3.49, 1.42, 38.57], [-4.2, 3.74, 38.56], [-3.43, 4.85, 36.54], [-1.04, 4.84, 36.51], [-3.46, 1.74, 35.01], [-4.01, 3.93, 34.34], [-6.38, 0.63, 52.27], [-7.24, 2.72, 52.94], [-6.6, 3.71, 50.82], [-7.3, 6.05, 50.69], [-6.59, 0.28, 48.66], [-4.19, 0.3, 48.72], [-6.59, 3.73, 46.67], [-7.3, 6.06, 46.67], [-6.59, 0.27, 44.64], [-4.2, 0.28, 44.64], [-6.59, 3.73, 42.61], [-7.3, 6.06, 42.61], [-6.59, 0.27, 40.58], [-4.2, 0.28, 40.58], [-6.61, 3.77, 38.55], [-7.3, 6.11, 38.53], [-6.71, 0.37, 36.47], [-4.29, 0.22, 36.61], [-6.39, 4.17, 34.6], [-7.3, 6.38, 34.35]], "largest_force_eV_per_A": 0.028}, "notes_on_the_results": {"warnings": ["The joined cell has rearranged, moving an atom of O in Ag₂GeO₃ by 1.3 Å, and another search could end elsewhere."]}, "run_times": ["structure search with the learned potential PET-MAD and D3 (180 atoms): 577 s on 16 vCPUs (AMD EPYC).", "r²SCAN+rVV10 potentials and edges of a bulk crystal in our DFT code, 2 runs (2 to 24 atoms): 5 to 10 s each on 16 vCPUs (AMD EPYC, Intel Xeon).", "HSE06 band edges of a bulk crystal in our DFT code (24 atoms): 21 s on 60 vCPUs (AMD EPYC).", "HSE06 band edges of a bulk crystal in our DFT code (2 atoms): 6 s on 16 vCPUs (AMD EPYC).", "r²SCAN+rVV10 relaxation of a slab in our DFT code, 3 runs (60 to 180 atoms): 25 to 344 s each on 16 vCPUs (AMD EPYC).", "r²SCAN+rVV10 single point of a slab in our DFT code, 3 runs (60 to 180 atoms): 40 to 320 s each on 16 vCPUs (AMD EPYC, Intel Xeon)."]}